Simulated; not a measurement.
{"material": "P-6m2 WC(10-10) on C2/c LiTa₃O₈(110)", "family": "metals on semiconductors and insulators", "design": {"substrate": "LiTa3O8", "film": "WC", "fit": 1}, "method": "One abrupt interface between two stoichiometric slabs in vacuum, at 0 K, with the film strained to the substrate. Indices are on the axes of each space group's standard setting. Each crystal was relaxed beforehand in r²SCAN+rVV10 in VASP. The learned potential PET-MAD ranked its faces and endings, and with D3 chose the arrangement, and but for magnetic metals and some other magnets set the film's thinning and inner displacements and each slab's far face, which DFT holds as they are. r²SCAN+rVV10 in our DFT code (PAW, 480 eV, dipole correction) relaxed up to 6 Å on each side of the interface, and the same atoms of each slab alone, for up to three pairs of endings. The values are those of the pair with the highest work of separation less the cost of its two cuts, which is the potential's less what the bare slabs gain in DFT. Band edges are those of the unstrained bulk crystals in HSE06, plus any spin–orbit shift from r²SCAN in VASP, lined up by the atoms' potentials in each slab's middle, and followed to the interface along any field there.", "check_against_measurements": {"summary": "The barriers were compared with published measurements on 249 pairs, whatever face was measured and with a pair's two barriers related by its measured gap, and were 0.45 eV off for electrons and 0.53 for holes (root mean square), with the largest misses on wide gaps. Their differences between two substrates under one metal beat predicting none, though for electrons only narrowly without the gaps of over 5 eV, but those between two metals on one substrate didn't: they were 0.44 eV off against 0.38, though 70% of those measured at 0.2 eV or more had the right sign. The works were compared with those of 62 pairs, mostly from liquid drops on ceramics or glass and then raised by 28% (the median by which the solid metals' calculated surface energies exceed their liquids' measured surface tensions), and were 0.76 J/m² too high on average, most of all on nitrides, SiC and diamond, and their differences were worse than predicting none (1.04 against 0.54 J/m²). The dipole is unchecked. Where two metals' barriers were calculated to differ by 0.65 eV or more, the measured difference was typically a third of that, so a ranking of metals is the calculation's, and may not hold in real contacts. The 25 electron barriers that were calculated at 0.6 eV or less, with 1.5 eV or more for holes, were 0.5 eV too low on average. About a fifth of the library was added after this comparison: most of its magnets, ordered alloys and semimetals, every crystal of over 24 atoms, and those with Pr, Nd or a noble gas. Eleven electron barriers with those metals, seven of them Cr's, were then 0.77 eV off, or 0.43 without Cr on BN, which was 2.2 eV too low. Three more were stopped unfinished.", "properties": {"electron barrier": {"bar": "missed, with an error in a change of substrate of 0.63 eV, against a bar of 0.40 and 1.31 for predicting no change", "least_change_taken_as_resolved": "0.65 eV"}, "hole barrier": {"bar": "missed, with an error in a change of substrate of 0.80 eV, against a bar of 0.40 and 1.71 for predicting no change", "least_change_taken_as_resolved": "0.8 eV"}}, "failed": {"a barrier's change between two metals on one substrate": "an error of 0.44 eV, against a bar of 0.40 and 0.38 for predicting no change", "work of separation": "an error in a change of 1.04 J/m², against a bar of 0.45 and 0.54 for predicting no change"}}, "known_limit": "Against measurements of liquid metals on crystals with a gap, this method's works of separation did worse than predicting no change. They are those of ideal, clean faces, and can be many times the measured ones, above all on diamond, SiC and nitrides.", "warnings": ["Nothing tests how far the two crystals would react in time, or whether this interface could be grown. Other faces, endings or oxygen contents can give very different values."], "caution": "Some of these results are doubtful; see the notes after them.", "substrate": {"formula": "LiTa3O8", "space_group": "C2/c", "lattice_lengths_A": [9.385, 11.5, 5.027], "face": "(110)", "cells_in_the_ending": 1, "outer_planes_before_relaxing": "O, O at 1.3 Å, LiTaO at 1.8 Å, O at 2.1 Å (the cut goes through a plane of O₂, and leaves it partly filled, with O)", "on_the_relaxed_bare_face": "each element's outermost atom lies at a depth of 0.0 Å for O, 1.6 Å for Ta and 2.2 Å for Li", "hse06_gap_eV": 4.91, "r2scan_rvv10_gap_without_spin_orbit_coupling_eV": 3.9, "spin_orbit_coupling_included": true, "bare_ionisation_energy_eV": 9.98, "bare_electron_affinity_eV": 5.07}, "film": {"formula": "WC", "space_group": "P-6m2", "lattice_lengths_A": [2.905, 2.905, 2.833], "face": "(10-10)", "cells_in_the_ending": 1, "outer_planes_before_relaxing": "C, W at 0.8 Å, C at 2.5 Å", "on_the_relaxed_bare_face": "each element's outermost atom lies at a depth of 0.0 Å for C and 0.6 Å for W", "note": "The lattice lengths are the unstrained crystal's, and the bare levels the strained film's.", "bare_work_function_eV": 5.49}, "fit": "9 cells of WC(10-10) on 2 of LiTa₃O₈(110), with [1-210] along [1-12], in 74.6 Å² and 234 atoms; the film is strained by +3.4% and −2.5% in the plane and −0.2% along its normal", "values": {"electron_barrier_eV": 0.23, "hole_barrier_eV": 4.68, "work_of_separation_J_per_m2": 0.62, "shortest_distance_across_A": 1.39, "interface_dipole_eV": 0.2}, "standard_errors": {"work_of_separation_J_per_m2": 0.1, "electron_barrier_eV": 0.63, "hole_barrier_eV": 0.63, "interface_dipole_eV": 0.61, "shortest_distance_across_A": 0.4}, "definitions": {"electron_barrier_eV": "The substrate's conduction edge less the Fermi level.", "hole_barrier_eV": "The Fermi level less the substrate's valence edge.", "work_of_separation_J_per_m2": "The energy to part the interface into two relaxed slabs, with the film still strained.", "shortest_distance_across_A": "The shortest distance between an atom of the substrate and one of the film.", "interface_dipole_eV": "How far joining raises the film's levels against the substrate's, from where a common vacuum level puts them.", "standard_errors": "Rough allowances for tied endings, a field in a slab, charge in r²SCAN's bands or a semimetal's gap on the k-mesh. They aren't statistical, and leave out the method's own error."}, "search": ["the learned potential PET-MAD, with D3's dispersion, relaxed 32 placings of 2 pairs of endings, and has a work of separation of 0.42 J/m² for this one", "LiTa₃O₈ ends, before relaxing and in one cell of its face, in O, O at 1.3 Å, LiTaO at 1.8 Å, O at 2.1 Å (the cut goes through a plane of O₂, and leaves it partly filled, with O)", "WC ends, before relaxing and in one cell of its face, in C, W at 0.8 Å, C at 2.5 Å"], "other_endings": ["in the same DFT with LiTa₃O₈ ending in Li, O at 0.6 Å, O at 1.8 Å, TaO at 2.4 Å (the cut goes through a plane of O₂, and leaves it partly filled, with O), which ranks 0.21 J/m² behind: electron barrier 1.43 eV, hole barrier 3.47 eV, dipole +1.34 eV and work of separation 0.41 J/m², with a bare ionisation energy of 7.63 eV for LiTa₃O₈ and C–Li nearest across (its joined cell's furthest atom, of Li, moved 0.89 Å)", "another pair of endings ties with the first, in this ranking or in the potential's alone, so its values could have come first"], "bonding": "shortest distance across 1.39 Å (C–O, the film's atom first); contacts within 1.17 times their covalent radii and 0.7 Å of both atoms' shortest: C–O 2.7 per nm² at 1.39–1.42 Å, C–Li 1.3 per nm² at 2.31 Å, W–Li 1.3 per nm² at 3.10 Å", "structure": {"cell_A": [[4.964, 7.421, 0.0], [-5.09, 7.421, 0.0], [0.0, 0.0, 50.4]], "symbols": "O O Ta Li O O O O Ta Ta O O O O Ta Ta O O O O Li Ta O O O O Ta Li O O O O Ta Ta O O O O Ta Ta O O O O Li Ta O O O O Ta Li O O O O Ta Ta O O O O Ta Ta O O O O Li Ta O O O O Ta Li O O O O Ta Ta O O O O Ta Ta O O O O Li Ta O O O O Ta Li O O O O Ta Ta O O O O Ta Ta O O O O Li Ta O O O O Ta Li O O O O Ta Ta O O O O Ta Ta O O O O Li Ta O O W C W C W C W C W C W C W C W C W C W C W C W C W C W C W C W C W C W C W C W C W C W C W C W C W C W C W C W C W C W C W C W C W C W C W C W C W C W C W C W C W C W C W C W C W C", "substrate_atoms": 144, "positions_from_the_learned_potential_A": [[-3.54, 7.63, 7.55], [-0.71, 9.05, 8.9], [-4.1, 8.06, 9.12], [0.86, 4.19, 9.8], [-3.27, 9.89, 9.54], [-0.05, 6.38, 9.64], [-2.47, 7.52, 10.33], [-1.08, 11.49, 10.34], [-1.63, 9.66, 10.44], [3.55, 5.95, 10.79], [0.06, 1.33, 11.41], [1.81, 5.09, 11.36], [-2.47, 9.67, 12.23], [-0.7, 13.51, 12.43], [-4.04, 8.92, 13.03], [1.06, 5.08, 13.16], [0.29, 3.4, 13.22], [1.88, 7.15, 13.25], [-0.62, 8.32, 14.03], [2.64, 4.85, 14.11], [-1.51, 10.45, 14.36], [3.54, 6.64, 14.4], [0.13, 5.74, 14.83], [-3.26, 9.41, 14.93], [2.82, 6.89, 16.11], [-0.57, 10.56, 16.2], [1.11, 2.25, 16.63], [1.07, 5.86, 16.67], [2.01, 4.03, 16.93], [0.24, 0.57, 17.0], [-2.31, 9.14, 17.73], [-0.75, 12.93, 17.8], [-1.46, 11.21, 17.89], [3.58, 7.39, 17.92], [0.27, 2.82, 18.64], [1.96, 6.61, 18.7], [-2.34, 11.19, 19.61], [-0.58, 7.56, 19.67], [1.13, 2.99, 20.39], [1.09, 6.59, 20.41], [0.37, 4.86, 20.5], [-3.1, 8.66, 20.57], [-0.56, 9.8, 21.3], [2.7, 6.34, 21.38], [-1.45, 11.94, 21.63], [-1.43, 8.13, 21.67], [0.19, 7.23, 22.1], [1.89, 3.48, 22.2], [-2.15, 8.38, 23.38], [-0.51, 12.05, 23.47], [1.18, 3.74, 23.9], [1.13, 7.35, 23.94], [2.07, 5.52, 24.2], [0.3, 2.06, 24.27], [-2.26, 10.65, 25.07], [4.44, 6.98, 25.12], [-1.42, 12.71, 25.12], [-1.38, 8.87, 25.16], [0.31, 4.24, 25.87], [-2.97, 8.12, 26.03], [2.89, 5.24, 26.97], [-0.41, 9.04, 26.93], [1.2, 4.36, 27.48], [-3.8, 8.08, 27.77], [0.67, 6.24, 27.91], [-2.93, 10.2, 27.97], [-0.3, 11.34, 28.65], [-2.14, 7.82, 28.65], [3.87, 6.09, 28.6], [-1.16, 9.57, 28.91], [0.36, 1.3, 29.36], [-1.55, 9.73, 30.69], [1.49, 7.63, 7.55], [-0.64, 1.63, 8.9], [0.92, 8.06, 9.12], [0.8, 11.61, 9.8], [1.76, 9.89, 9.54], [-0.11, 13.8, 9.64], [2.56, 7.52, 10.33], [-1.02, 4.07, 10.34], [3.4, 9.66, 10.44], [-1.48, 5.95, 10.79], [-0.01, 8.75, 11.41], [-3.21, 5.09, 11.36], [2.56, 9.67, 12.23], [-0.64, 6.09, 12.43], [0.98, 8.92, 13.03], [0.99, 12.5, 13.16], [0.23, 10.82, 13.22], [-3.15, 7.15, 13.25], [-0.56, 0.89, 14.03], [-2.39, 4.85, 14.11], [-1.45, 3.03, 14.36], [-1.49, 6.64, 14.4], [0.06, 13.17, 14.83], [1.77, 9.41, 14.93], [-2.21, 6.89, 16.11], [-0.51, 3.14, 16.2], [1.05, 9.67, 16.63], [-3.96, 5.86, 16.67], [1.94, 11.45, 16.93], [0.18, 7.99, 17.0], [2.72, 9.14, 17.73], [-0.68, 5.51, 17.8], [-1.4, 3.79, 17.89], [-1.45, 7.39, 17.92], [0.21, 10.24, 18.64], [-3.07, 6.61, 18.7], [-2.27, 3.77, 19.61], [4.44, 7.56, 19.67], [1.07, 10.41, 20.39], [-3.94, 6.59, 20.41], [0.3, 12.29, 20.5], [1.93, 8.66, 20.57], [-0.49, 2.38, 21.3], [-2.32, 6.34, 21.38], [-1.38, 4.52, 21.63], [3.6, 8.13, 21.67], [-4.84, 7.23, 22.1], [1.83, 10.9, 22.2], [2.88, 8.38, 23.38], [-0.44, 4.63, 23.47], [1.11, 11.16, 23.9], [-3.9, 7.35, 23.94], [-2.96, 5.52, 24.2], [0.24, 9.48, 24.27], [-2.2, 3.22, 25.06], [-0.61, 6.98, 25.12], [-1.36, 5.28, 25.12], [3.66, 8.88, 25.18], [0.25, 11.68, 25.87], [2.07, 8.06, 25.95], [-2.13, 5.26, 26.97], [-0.38, 1.66, 26.94], [1.14, 11.81, 27.47], [1.28, 8.02, 27.7], [0.59, 13.7, 27.93], [2.1, 10.19, 27.84], [-0.27, 3.94, 28.66], [2.91, 7.84, 28.65], [-1.15, 6.06, 28.6], [-1.22, 2.25, 28.99], [0.42, 8.64, 29.31], [2.91, 10.18, 30.57], [1.26, 5.85, 42.85], [0.96, 7.91, 42.14], [2.09, 7.09, 40.43], [0.14, 6.67, 39.58], [1.26, 5.85, 37.9], [0.97, 7.91, 37.07], [2.08, 7.09, 35.39], [0.13, 6.67, 34.58], [1.26, 5.85, 32.85], [0.94, 7.93, 32.29], [2.91, 8.32, 42.85], [2.62, 10.38, 42.14], [-1.22, 2.14, 40.43], [1.79, 9.15, 39.58], [2.91, 8.32, 37.9], [2.62, 10.38, 37.07], [-1.23, 2.14, 35.39], [1.79, 9.16, 34.55], [2.91, 8.27, 32.87], [2.67, 10.34, 31.98], [-0.4, 3.37, 42.85], [-0.69, 5.44, 42.14], [0.43, 4.61, 40.43], [-1.52, 4.2, 39.58], [-0.4, 3.37, 37.9], [-0.69, 5.44, 37.07], [0.43, 4.61, 35.39], [-1.53, 4.19, 34.55], [-0.36, 3.39, 32.88], [-0.69, 5.44, 32.24], [0.67, 9.97, 42.85], [0.37, 12.03, 42.14], [1.49, 11.21, 40.43], [-0.46, 10.8, 39.58], [0.67, 9.97, 37.9], [0.37, 12.03, 37.07], [1.49, 11.2, 35.38], [-0.46, 10.78, 34.55], [0.68, 9.98, 32.84], [0.38, 12.01, 32.25], [-2.64, 5.02, 42.85], [-2.94, 7.09, 42.14], [-1.82, 6.26, 40.43], [-3.77, 5.85, 39.58], [-2.64, 5.02, 37.9], [-2.94, 7.09, 37.07], [-1.82, 6.26, 35.39], [-3.76, 5.84, 34.57], [-2.64, 5.05, 32.82], [-2.95, 7.09, 32.27], [-0.99, 7.5, 42.85], [-1.29, 9.56, 42.14], [-0.16, 8.74, 40.43], [-2.11, 8.32, 39.58], [-0.99, 7.5, 37.9], [-1.28, 9.56, 37.07], [-0.16, 8.74, 35.38], [-2.1, 8.33, 34.57], [-0.99, 7.46, 32.85], [-1.33, 9.59, 32.06], [-1.58, 11.62, 42.85], [3.21, 6.26, 42.14], [-0.76, 12.86, 40.43], [2.38, 5.03, 39.58], [-1.58, 11.62, 37.9], [3.21, 6.26, 37.07], [-0.75, 12.85, 35.39], [2.39, 5.03, 34.59], [-1.58, 11.67, 32.88], [3.21, 6.26, 32.25], [0.07, 14.09, 42.85], [-0.1, 1.31, 42.14], [-4.06, 7.91, 40.43], [4.04, 7.5, 39.58], [0.07, 14.09, 37.9], [-0.1, 1.31, 37.07], [-4.06, 7.91, 35.39], [4.04, 7.49, 34.59], [0.07, 14.08, 32.85], [-0.11, 1.32, 32.35], [-3.24, 9.15, 42.85], [1.55, 3.79, 42.14], [-2.41, 10.39, 40.43], [0.73, 2.55, 39.58], [-3.24, 9.15, 37.9], [1.56, 3.79, 37.07], [-2.41, 10.38, 35.4], [0.73, 2.55, 34.6], [-3.27, 9.14, 32.9], [1.57, 3.77, 32.33]], "relaxed_positions_A": [[-3.54, 7.63, 7.55], [-0.71, 9.05, 8.9], [-4.1, 8.06, 9.12], [0.86, 4.19, 9.8], [-3.27, 9.89, 9.54], [-0.05, 6.38, 9.64], [-2.47, 7.52, 10.33], [-1.08, 11.49, 10.34], [-1.63, 9.66, 10.44], [3.55, 5.95, 10.79], [0.06, 1.33, 11.41], [1.81, 5.09, 11.36], [-2.47, 9.67, 12.23], [-0.7, 13.51, 12.43], [-4.04, 8.92, 13.03], [1.06, 5.08, 13.16], [0.29, 3.4, 13.22], [1.88, 7.15, 13.25], [-0.62, 8.32, 14.03], [2.64, 4.85, 14.11], [-1.51, 10.45, 14.36], [3.54, 6.64, 14.4], [0.13, 5.74, 14.83], [-3.26, 9.41, 14.93], [2.82, 6.89, 16.11], [-0.57, 10.56, 16.2], [1.11, 2.25, 16.63], [1.07, 5.86, 16.67], [2.01, 4.03, 16.93], [0.24, 0.57, 17.0], [-2.31, 9.14, 17.73], [-0.75, 12.93, 17.8], [-1.46, 11.21, 17.89], [3.58, 7.39, 17.92], [0.27, 2.82, 18.64], [1.96, 6.61, 18.7], [-2.34, 11.19, 19.61], [-0.58, 7.56, 19.67], [1.13, 2.99, 20.39], [1.09, 6.59, 20.41], [0.37, 4.86, 20.5], [-3.1, 8.66, 20.57], [-0.56, 9.8, 21.3], [2.7, 6.34, 21.38], [-1.45, 11.94, 21.63], [-1.43, 8.13, 21.67], [0.19, 7.23, 22.1], [1.89, 3.48, 22.2], [-2.15, 8.38, 23.38], [-0.51, 12.05, 23.47], [1.18, 3.74, 23.9], [1.13, 7.35, 23.94], [2.07, 5.52, 24.2], [0.3, 2.06, 24.27], [-2.25, 10.62, 25.02], [4.44, 6.99, 25.1], [-1.43, 12.71, 25.14], [-1.38, 8.86, 25.22], [0.33, 4.28, 25.89], [-2.97, 8.14, 26.07], [2.87, 5.19, 26.88], [-0.44, 9.04, 26.95], [1.18, 4.42, 27.53], [-3.82, 8.09, 27.84], [0.72, 6.24, 28.02], [-2.97, 10.21, 28.01], [-0.29, 11.29, 28.66], [-2.21, 7.85, 28.77], [4.02, 6.84, 29.96], [-1.22, 9.62, 28.93], [0.25, 1.25, 29.39], [-1.51, 9.82, 30.71], [1.49, 7.63, 7.55], [-0.64, 1.63, 8.9], [0.92, 8.06, 9.12], [0.8, 11.61, 9.8], [1.76, 9.89, 9.54], [-0.11, 13.8, 9.64], [2.56, 7.52, 10.33], [-1.02, 4.07, 10.34], [3.4, 9.66, 10.44], [-1.48, 5.95, 10.79], [-0.01, 8.75, 11.41], [-3.21, 5.09, 11.36], [2.56, 9.67, 12.23], [-0.64, 6.09, 12.43], [0.98, 8.92, 13.03], [0.99, 12.5, 13.16], [0.23, 10.82, 13.22], [-3.15, 7.15, 13.25], [-0.56, 0.89, 14.03], [-2.39, 4.85, 14.11], [-1.45, 3.03, 14.36], [-1.49, 6.64, 14.4], [0.06, 13.17, 14.83], [1.77, 9.41, 14.93], [-2.21, 6.89, 16.11], [-0.51, 3.14, 16.2], [1.05, 9.67, 16.63], [-3.96, 5.86, 16.67], [1.94, 11.45, 16.93], [0.18, 7.99, 17.0], [2.72, 9.14, 17.73], [-0.68, 5.51, 17.8], [-1.4, 3.79, 17.89], [-1.45, 7.39, 17.92], [0.21, 10.24, 18.64], [-3.07, 6.61, 18.7], [-2.27, 3.77, 19.61], [4.44, 7.56, 19.67], [1.07, 10.41, 20.39], [-3.94, 6.59, 20.41], [0.3, 12.29, 20.5], [1.93, 8.66, 20.57], [-0.49, 2.38, 21.3], [-2.32, 6.34, 21.38], [-1.38, 4.52, 21.63], [3.6, 8.13, 21.67], [-4.84, 7.23, 22.1], [1.83, 10.9, 22.2], [2.88, 8.38, 23.38], [-0.44, 4.63, 23.47], [1.11, 11.16, 23.9], [-3.9, 7.35, 23.94], [-2.96, 5.52, 24.2], [0.24, 9.48, 24.27], [-2.19, 3.2, 25.02], [-0.61, 6.98, 25.1], [-1.37, 5.28, 25.15], [3.67, 8.88, 25.24], [0.27, 11.71, 25.89], [2.07, 8.07, 26.0], [-2.15, 5.21, 26.89], [-0.4, 1.66, 26.95], [1.11, 11.88, 27.53], [1.28, 8.03, 27.77], [0.6, 13.71, 27.99], [2.07, 10.21, 27.89], [-0.26, 3.9, 28.68], [2.85, 7.91, 28.78], [-0.73, 6.64, 29.88], [-1.29, 2.34, 29.06], [0.3, 8.54, 29.34], [2.82, 10.35, 30.6], [1.24, 5.99, 42.78], [0.95, 8.05, 42.07], [2.07, 7.23, 40.36], [0.12, 6.82, 39.51], [1.24, 5.99, 37.83], [0.95, 8.05, 37.0], [2.08, 7.23, 35.32], [0.12, 6.81, 34.49], [1.24, 5.99, 32.79], [0.91, 8.09, 32.17], [2.9, 8.46, 42.78], [2.6, 10.53, 42.07], [-1.24, 2.28, 40.36], [1.78, 9.29, 39.51], [2.9, 8.46, 37.83], [2.61, 10.53, 37.0], [-1.24, 2.28, 35.33], [1.78, 9.3, 34.48], [2.89, 8.42, 32.81], [2.64, 10.49, 31.99], [-0.41, 3.52, 42.78], [-0.71, 5.58, 42.07], [0.42, 4.75, 40.36], [-1.53, 4.34, 39.51], [-0.41, 3.52, 37.83], [-0.7, 5.58, 37.0], [0.42, 4.75, 35.32], [-1.54, 4.34, 34.47], [-0.37, 3.53, 32.82], [-0.7, 5.59, 32.05], [0.65, 10.11, 42.78], [0.35, 12.17, 42.07], [1.48, 11.35, 40.36], [-0.47, 10.94, 39.51], [0.65, 10.11, 37.83], [0.36, 12.17, 37.0], [1.48, 11.35, 35.31], [-0.47, 10.94, 34.48], [0.66, 10.12, 32.8], [0.39, 12.15, 32.12], [-2.66, 5.17, 42.78], [-2.96, 7.23, 42.07], [-1.83, 6.4, 40.36], [-3.78, 5.99, 39.51], [-2.66, 5.17, 37.83], [-2.95, 7.23, 37.0], [-1.83, 6.4, 35.32], [-3.78, 5.98, 34.49], [-2.66, 5.19, 32.77], [-2.97, 7.25, 32.16], [-1.0, 7.64, 42.78], [-1.3, 9.7, 42.07], [-0.18, 8.88, 40.36], [-2.13, 8.46, 39.51], [-1.0, 7.64, 37.83], [-1.3, 9.7, 37.0], [-0.17, 8.88, 35.32], [-2.12, 8.47, 34.5], [-1.01, 7.62, 32.81], [-1.34, 9.73, 32.08], [-1.6, 11.76, 42.78], [3.2, 6.4, 42.07], [-0.77, 13.0, 40.36], [2.37, 5.17, 39.51], [-1.6, 11.76, 37.83], [3.2, 6.4, 37.0], [-0.77, 13.0, 35.33], [2.37, 5.18, 34.49], [-1.59, 11.81, 32.81], [3.2, 6.41, 32.09], [0.06, 14.24, 42.78], [-0.11, 1.46, 42.07], [-4.08, 8.05, 40.36], [4.02, 7.64, 39.51], [0.06, 14.24, 37.83], [-0.11, 1.46, 37.0], [-4.08, 8.05, 35.33], [4.02, 7.63, 34.5], [0.07, 14.23, 32.81], [-0.15, 1.49, 32.24], [-3.25, 9.29, 42.78], [1.54, 3.93, 42.07], [-2.42, 10.53, 40.36], [0.71, 2.69, 39.51], [-3.25, 9.29, 37.83], [1.54, 3.93, 37.0], [-2.42, 10.53, 35.33], [0.71, 2.69, 34.52], [-3.29, 9.28, 32.85], [1.57, 3.9, 32.21]], "largest_force_eV_per_A": 0.068}, "notes_on_the_results": {"warnings": ["LiTa₃O₈'s bare levels, and so the dipole, are those of its partly filled plane, and may be far from a real surface's. So may the line-up, where the crystals hardly bond.", "The Fermi level has reached r²SCAN's own conduction band, whose carriers hold it back, so the barriers are less sure. The edges are read just behind the relaxed atoms.", "The joined cell has rearranged, moving an atom of Li in LiTa₃O₈ by 1.4 Å, and another search could end elsewhere."]}, "run_times": ["structure search with the learned potential PET-MAD and D3 (234 atoms): 508 s on 16 vCPUs (Intel Xeon).", "r²SCAN+rVV10 potentials and edges of a bulk crystal in our DFT code (24 atoms): 10 s on 16 vCPUs (AMD EPYC).", "HSE06 band edges of a bulk crystal in our DFT code (24 atoms): 12 s on 60 vCPUs (AMD EPYC).", "r²SCAN+rVV10 relaxation of a slab in our DFT code, 5 runs (90 to 234 atoms): 77 to 967 s each on 16 vCPUs (AMD EPYC, Intel Xeon).", "r²SCAN+rVV10 single point of a slab in our DFT code, 2 runs (234 atoms): 237 to 409 s each on 60 vCPUs (AMD EPYC, Intel Xeon).", "r²SCAN+rVV10 single point of a slab in our DFT code, 3 runs (90 to 144 atoms): 75 to 622 s each on 16 vCPUs (AMD EPYC, Intel Xeon)."]}